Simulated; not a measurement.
{"property": "ideal tensile strength", "host": "PdSi", "host_structure": "MnP-type", "load": "tension along [0 0 1]", "series": ["Ideal strengths of MnP-type PdSi", "The ideal strength of MnP-type crystals in tension along [0 0 1]"], "definition": "The crystal is stretched along [0 0 1], which is z, with its atoms and the other five stresses relaxed. The x axis is along [1 0 0]. The ideal strength is the first peak of the true stress against the engineering strain, along a path that keeps the cell's periodicity and the symmetry that the load leaves. It is an upper bound for a crystal with no defects, and real ones usually fail far below it.", "method": "r²SCAN, PBEsol and RPBE each relaxed the crystal and followed its own path, in VASP 6.6.1 (a patched build), in a cell of 8 atoms with 768 k-points and Methfessel–Paxton smearing of 0.2 eV. All values are from plane waves to 600 eV and the PAW datasets Pd_sv_GW and Si. Stresses were corrected for the basis's Pulay stress. An optimiser of ours relaxed whatever the load's symmetry leaves free, until what was left should change the stress by about 1% or 0.02 GPa, though a point, even the peak, can be some 6% high where the crystal is about to give way. The highest point was then nudged, within that symmetry, and relaxed again more tightly. A fall of under 2% or 0.12 GPa isn't counted as a peak. The peak is the highest calculated point, so its strain can be off by half a step, and its stress can be about 2% low. The runs had no spin, and at the highest stress a start from parallel moments found no lower state. r²SCAN's path was tested near its highest stress, and further back if it was unstable there. The test took the phonons by finite displacements (Phonopy), at the 4 wavevectors of a supercell of 32 atoms with 108 k-points, and long waves in every direction from the elastic constants under that stress. It misses instabilities at other wavevectors, and any that has healed by that strain. Wavevectors are in the conventional cell's reciprocal vectors. There is no spin–orbit coupling, zero-point motion or temperature.", "known_errors": "On the cases calculated so far, the main method missed its check against published measurements, most of them taken from abstracts or at second hand: the limit in tension should be at least the strength of the best whiskers, nanowires and sheets, and was 2.4 times that at the median of 31 axes. But it was over 10% below in 5, mostly fcc metals along [1 1 0], whose measurements are themselves doubtful. Over all, the order was right in 84% of the pairs whose measurements differ by over 30%. In a sample of cases, a finer k-mesh with less smearing moved most peaks by under 1%, but several metals' by up to 7%. Where a curve pauses, the mesh can also decide whether that pause counts as the first peak, and so change the value severalfold. Single points in a second code, our DFT code, on the same structures gave most peak stresses within 2%, and all over 1 GPa within 6%. A metal's first slope is less certain than its peak. ", "peak_stress_GPa": {"r2SCAN": 11.7, "PBEsol": 11.6, "RPBE": 9.76}, "agreement": "The methods span 1.94 GPa, or 18% of their mean size.", "strain_at_the_peak_percent": {"r2SCAN": 15.0, "PBEsol": 15.0, "RPBE": 15.0}, "how_the_path_ends": {"r2SCAN, PBEsol and RPBE": "The stress passes through a smooth peak."}, "earlier_instability": "In r²SCAN no tested phonon or long wave is clearly unstable at a strain of 12.5%, where the stress is 98% of its highest.", "peak_stress_over_modulus_under_this_load_r2SCAN": 0.085, "unstrained_crystal": {"space_group": "Pnma (62)", "conventional_cell_to_which_the_indices_refer": {"r2SCAN": {"a_ang": 5.58, "b_ang": 3.454, "c_ang": 6.128}, "PBEsol": {"a_ang": 5.557, "b_ang": 3.442, "c_ang": 6.084}, "RPBE": {"a_ang": 5.668, "b_ang": 3.467, "c_ang": 6.236}}, "modulus_under_this_load_from_the_elastic_constants_r2SCAN_GPa": 138, "the_same_from_a_parabola_through_the_path's_first_three_points_r2SCAN_GPa": 138, "structure_r2SCAN": {"cell_ang": [[5.58, 0.0, 0.0], [0.0, 3.454, 0.0], [0.0, 0.0, 6.128]], "atoms_ang": ["Pd 0.016 0.864 1.172", "Pd 2.774 2.591 4.236", "Pd 5.564 2.591 4.956", "Pd 2.806 0.864 1.892", "Si 0.982 0.864 3.508", "Si 1.808 2.591 0.444", "Si 4.598 2.591 2.620", "Si 3.772 0.864 5.684"]}}, "path_r2SCAN": {"columns": ["strain_percent", "stress_GPa", "energy_meV_per_atom", "volume_change_percent", "strain_along_x_percent", "strain_along_y_percent", "the_Pd–Si_bond_that_stretches_most_ang"], "rows": ["0.0 | 0.0 | 0.0 | 0.0 | 0.0 | 0.0 | 2.528", "1.0 | 1.34 | 0.6 | 0.2 | 0.0 | -0.8 | 2.54", "2.5 | 3.22 | 3.8 | 0.4 | -0.1 | -2.0 | 2.556", "5.0 | 5.53 | 13.6 | 0.6 | 0.4 | -4.5 | 2.585", "7.5 | 8.22 | 28.7 | 1.0 | 0.0 | -6.1 | 2.619", "10.0 | 10.2 | 48.5 | 1.2 | -0.4 | -7.6 | 2.656", "12.5 | 11.5 | 71.2 | 1.3 | -0.9 | -9.1 | 2.701", "15.0 | 11.7 | 95.1 | 1.1 | -1.3 | -10.9 | 2.761", "17.5 | 11.5 | 118.3 | 1.0 | -1.9 | -12.4 | 2.833", "20.0 | 9.72 | 139.3 | 0.6 | -2.5 | -14.1 | 2.947"]}, "tests_of_stability_r2SCAN": {"columns": ["strain_percent", "lowest_phonon", "stiffness_of_the_softest_long_wave_GPa"], "rows": ["12.5 | 1.81 THz at q = (0, 0.5, 0) | 10.7"]}, "path_PBEsol_strain_percent_and_stress_GPa": "0.0 0.01; 1.0 1.26; 2.5 3.01; 5.0 5.17; 7.5 7.86; 10.0 9.89; 12.5 11.3; 15.0 11.6; 17.5 11.4; 20.0 9.73", "path_RPBE_strain_percent_and_stress_GPa": "0.0 0.01; 1.0 1.06; 2.5 2.33; 5.0 4.75; 7.5 6.94; 10.0 8.59; 12.5 9.65; 15.0 9.76; 16.2 9.6; 17.5 9.39", "at_the_highest_stress_r2SCAN": {"space_group": "Pnma (62)", "stresses_xx_yy_zz_yz_xz_xy_GPa_tension_positive": [-0.01, -0.01, 11.7, 0.0, 0.0, 0.0], "bonds_in_the_cell_with_their_lengths_unstrained_and_here_ang": ["4 Pd–Si: 2.53 to 2.76", "4 Pd–Pd: 2.91 to 3.08", "8 Pd–Si: 2.47 to 2.56", "4 Pd–Si: 2.44 to 2.48", "4 Pd–Pd: 2.88 to 2.88", "8 Pd–Si: 2.59 to 2.53", "4 Si–Si: 2.76 to 2.60"], "structure": {"cell_ang": [[5.507, 0.0, 0.0], [0.0, 3.077, 0.0], [0.0, 0.0, 7.047]], "atoms_ang": ["Pd 0.001 0.769 1.332", "Pd 2.753 2.308 4.856", "Pd 5.507 2.308 5.715", "Pd 2.755 0.769 2.192", "Si 0.974 0.769 3.916", "Si 1.780 2.308 0.392", "Si 4.533 2.308 3.132", "Si 3.728 0.769 6.655"]}}, "run_times": ["r²SCAN relaxation of the crystal, in VASP (8 atoms): 1,084 s on 32 vCPUs (AMD EPYC).", "r²SCAN relaxations along the path, in VASP, 2 runs (8 atoms): 1,045 to 1,237 s each on 32 vCPUs (AMD EPYC).", "r²SCAN single point at the peak, and a trial of moments, in VASP (8 atoms): 345 s on 32 vCPUs (AMD EPYC).", "r²SCAN phonons and stiffness of the unstrained crystal, in VASP (32 atoms): 8,674 s on 32 vCPUs (AMD EPYC).", "r²SCAN phonons and stiffness of the strained crystal, in VASP (32 atoms): 8,022 s on 32 vCPUs (AMD EPYC).", "PBEsol relaxation of the crystal, in VASP (8 atoms): 204 s on 32 vCPUs (AMD EPYC).", "PBEsol relaxations along the path, in VASP (8 atoms): 1,216 s on 32 vCPUs (AMD EPYC).", "RPBE relaxation of the crystal, in VASP (8 atoms): 256 s on 32 vCPUs (AMD EPYC).", "RPBE relaxations along the path, in VASP (8 atoms): 1,077 s on 32 vCPUs (AMD EPYC)."]}